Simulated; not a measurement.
{"material": "Pm-3m SrTiO₃(100) on P2₁/c ZnAs₂(100)", "family": "junctions of semiconductors and insulators", "design": {"substrate": "ZnAs2", "film": "SrTiO3", "fit": 1}, "method": "One abrupt interface between two stoichiometric slabs in vacuum, at 0 K, with the film strained to the substrate. Indices are on the axes of each space group's standard setting. Each crystal was relaxed beforehand in r²SCAN+rVV10 in VASP. The learned potential PET-MAD ranked its faces and endings, and with D3 chose the arrangement, and but for magnetic metals and some other magnets set the film's thinning and inner displacements and each slab's far face, which DFT holds as they are. r²SCAN+rVV10 in our DFT code (PAW, 480 eV, dipole correction) relaxed up to 6 Å on each side of the interface, and the same atoms of each slab alone, for up to three pairs of endings. The values are those of the pair with the highest work of separation less the cost of its two cuts, which is the potential's less what the bare slabs gain in DFT. Band edges are those of the unstrained bulk crystals in HSE06, plus any spin–orbit shift from r²SCAN in VASP, lined up by the atoms' potentials in each slab's middle, and followed to the interface along any field there.", "check_against_measurements": {"summary": "The valence offsets were compared with published measurements on 103 pairs, whatever face was measured, and the conduction offsets on 40, many of them derived from measured gaps. They were 0.91 and 0.93 eV off (root mean square). Half of the valence offsets were within 0.38 eV, but 19 missed by over 1 eV, and the worst by 3.9 eV. Sorted afterwards, those with a face that is said to be made neutral by a partly filled plane, or with a warning of a field, did no better than predicting no change, and those with a gap of over 6 eV were about 1.2 eV off. The work and the dipole are unchecked. About a fifth of the library was added after this comparison: most of its magnets, ordered alloys and semimetals, every crystal of over 24 atoms, and those with Pr, Nd or a noble gas.", "properties": {"valence offset": {"bar": "missed, with a mean error in a change of 0.92 eV, against a bar of 0.35 and 1.76 for predicting no change", "least_change_taken_as_resolved": "0.95 eV"}, "conduction offset": {"bar": "missed, with a mean error in a change of 0.70 eV, against a bar of 0.35 and 1.42 for predicting no change", "least_change_taken_as_resolved": "0.95 eV"}}}, "warnings": ["Nothing tests how far the two crystals would react in time, or whether this interface could be grown. Other faces, endings or oxygen contents can give very different values."], "caution": "Some of these results are doubtful; see the notes after them.", "substrate": {"formula": "ZnAs2", "space_group": "P2_1/c", "lattice_lengths_A": [9.262, 7.651, 7.978], "face": "(100)", "cells_in_the_ending": 1, "outer_planes_before_relaxing": "Zn₂As₂, As₄ at 1.3 Å, Zn₂As₂ at 2.8 Å", "on_the_relaxed_bare_face": "each element's outermost atom lies at a depth of 0.0 Å for As and 0.5 Å for Zn", "hse06_gap_eV": 0.88, "r2scan_rvv10_gap_without_spin_orbit_coupling_eV": 0.49, "spin_orbit_coupling_included": true, "bare_ionisation_energy_eV": 4.61, "bare_electron_affinity_eV": 3.73}, "film": {"formula": "SrTiO3", "space_group": "Pm-3m", "lattice_lengths_A": [3.902, 3.902, 3.902], "face": "(100)", "cells_in_the_ending": 1, "outer_planes_before_relaxing": "TiO₂, SrO at 2.0 Å", "on_the_relaxed_bare_face": "each element's outermost atom lies at a depth of 0.0 Å for O, 0.2 Å for Ti and 1.9 Å for Sr", "note": "The lattice lengths are the unstrained crystal's, and the bare levels the strained film's.", "hse06_gap_eV": 3.34, "r2scan_rvv10_gap_without_spin_orbit_coupling_eV": 2.27, "spin_orbit_coupling_included": true, "bare_ionisation_energy_eV": 7.16, "bare_electron_affinity_eV": 3.83}, "fit": "4 cells of SrTiO₃(100) on 1 of ZnAs₂(100), with [001] along [010], in 61.0 Å² and 172 atoms; the film is strained by +2.2% and −2.0% in the plane and +0.1% along its normal", "values": {"valence_offset_eV": -2.98, "conduction_offset_eV": -0.52, "work_of_separation_J_per_m2": 0.63, "shortest_distance_across_A": 2.01, "interface_dipole_eV": -0.42, "alignment": "staggered (type II), with the lower conduction edge in SrTiO₃ and the higher valence edge in ZnAs₂"}, "standard_errors": {"valence_offset_eV": 0.2, "conduction_offset_eV": 0.2, "interface_dipole_eV": 0.2}, "definitions": {"valence_offset_eV": "The film's valence edge less the substrate's.", "conduction_offset_eV": "The film's conduction edge less the substrate's.", "work_of_separation_J_per_m2": "The energy to part the interface into two relaxed slabs, with the film still strained.", "shortest_distance_across_A": "The shortest distance between an atom of the substrate and one of the film.", "interface_dipole_eV": "How far joining raises the film's levels against the substrate's, from where a common vacuum level puts them.", "standard_errors": "Rough allowances for tied endings, a field in a slab, charge in r²SCAN's bands or a semimetal's gap on the k-mesh. They aren't statistical, and leave out the method's own error."}, "search": ["the learned potential PET-MAD, with D3's dispersion, relaxed 32 placings of 2 pairs of endings, and has a work of separation of 0.65 J/m² for this one", "ZnAs₂ ends, before relaxing and in one cell of its face, in Zn₂As₂, As₄ at 1.3 Å, Zn₂As₂ at 2.8 Å", "SrTiO₃ ends, before relaxing and in one cell of its face, in TiO₂, SrO at 2.0 Å"], "other_endings": ["in the same DFT with SrTiO₃ ending in SrO, TiO₂ at 2.0 Å, which ranks 0.02 J/m² behind: valence offset −2.53 eV, conduction offset −0.07 eV, dipole −2.55 eV and work of separation 0.61 J/m², with a bare ionisation energy of 4.59 eV for SrTiO₃ and O–Zn nearest across (its joined cell's furthest atom, of O, moved 0.36 Å)"], "bonding": "shortest distance across 2.01 Å (O–Zn, the film's atom first); contacts within 1.17 times their covalent radii and 0.7 Å of both atoms' shortest: O–Zn 3.3 per nm² at 2.01 Å, Ti–As 3.3 per nm² at 2.69–2.70 Å", "structure": {"cell_A": [[7.651, 0.0, 0.0], [0.0, 7.978, 0.0], [0.0, 0.0, 60.48]], "symbols": "Zn Zn As As As As As As Zn Zn As As As As Zn Zn As As As As As As Zn Zn Zn Zn As As As As As As Zn Zn As As As As Zn Zn As As As As As As Zn Zn Zn Zn As As As As As As Zn Zn As As As As Zn Zn As As As As As As Zn Zn Sr O Ti O O Sr O Ti O O Sr O Ti O O Sr O Ti O O Sr O Ti O O Sr O Ti O O Sr O Ti O O Sr O Ti O O Sr O Ti O O Sr O Ti O O Sr O Ti O O Sr O Ti O O Sr O Ti O O Sr O Ti O O Sr O Ti O O Sr O Ti O O Sr O Ti O O Sr O Ti O O Sr O Ti O O Sr O Ti O O", "substrate_atoms": 72, "positions_from_the_learned_potential_A": [[4.9, 4.98, 8.27], [6.58, 0.99, 8.26], [4.22, 0.97, 7.72], [7.25, 4.96, 7.72], [3.85, 2.94, 9.14], [7.62, 6.94, 9.14], [3.89, 7.01, 9.2], [7.59, 3.02, 9.2], [1.9, 6.97, 10.6], [1.92, 2.98, 10.61], [5.69, 3.0, 10.76], [5.79, 6.99, 10.76], [1.95, 4.98, 11.94], [1.87, 0.99, 11.94], [5.75, 1.01, 12.11], [5.72, 4.99, 12.11], [3.74, 1.01, 13.5], [0.09, 5.0, 13.5], [3.77, 4.97, 13.54], [0.06, 0.98, 13.54], [3.25, 6.99, 14.83], [0.57, 3.0, 14.83], [3.05, 2.98, 14.86], [0.77, 6.97, 14.86], [4.6, 6.98, 16.87], [6.88, 2.99, 16.87], [4.4, 2.98, 16.9], [7.08, 6.96, 16.9], [3.88, 4.99, 18.19], [7.59, 1.01, 18.19], [3.91, 0.97, 18.23], [7.57, 4.96, 18.23], [1.91, 0.99, 19.65], [1.92, 4.98, 19.65], [5.7, 4.98, 19.78], [5.77, 0.99, 19.78], [1.95, 6.98, 20.99], [1.88, 2.99, 20.99], [5.74, 2.99, 21.12], [5.73, 6.98, 21.12], [3.74, 3.01, 22.54], [0.09, 7.0, 22.54], [3.77, 6.97, 22.59], [0.06, 2.98, 22.59], [3.25, 1.01, 23.88], [0.57, 5.0, 23.88], [3.05, 4.98, 23.91], [0.77, 0.99, 23.91], [4.6, 1.0, 25.91], [6.88, 4.99, 25.91], [4.4, 4.97, 25.94], [7.08, 0.98, 25.94], [3.88, 6.99, 27.23], [7.59, 3.0, 27.23], [3.91, 2.97, 27.27], [7.57, 6.96, 27.27], [1.91, 2.97, 28.67], [1.91, 6.96, 28.67], [5.71, 7.0, 28.83], [5.77, 3.01, 28.83], [2.14, 0.98, 29.99], [1.69, 4.96, 29.98], [5.73, 5.01, 30.18], [5.75, 1.02, 30.18], [3.63, 5.0, 31.4], [0.19, 1.01, 31.4], [3.87, 0.96, 31.73], [7.61, 4.95, 31.73], [3.29, 3.09, 32.8], [0.53, 7.08, 32.8], [2.95, 6.74, 32.98], [0.87, 2.75, 32.99], [1.91, 6.28, 52.55], [3.82, 4.27, 52.76], [3.83, 4.29, 50.86], [3.82, 6.27, 50.83], [1.91, 4.27, 50.81], [1.91, 6.28, 48.81], [3.82, 4.28, 48.85], [3.82, 4.28, 46.92], [3.82, 6.27, 46.92], [1.91, 4.28, 46.92], [1.91, 6.27, 44.97], [3.82, 4.28, 44.97], [3.82, 4.28, 43.01], [3.82, 6.27, 43.01], [1.91, 4.28, 43.01], [1.91, 6.27, 41.06], [3.82, 4.28, 41.06], [3.82, 4.23, 39.12], [3.83, 6.3, 39.22], [1.9, 4.29, 39.08], [1.94, 6.26, 37.15], [3.84, 4.52, 37.17], [3.85, 4.13, 35.28], [3.74, 6.52, 34.77], [1.93, 4.45, 35.29], [5.74, 6.28, 52.55], [7.64, 4.27, 52.76], [7.65, 4.29, 50.86], [7.65, 6.27, 50.83], [5.74, 4.27, 50.81], [5.74, 6.28, 48.81], [7.65, 4.28, 48.85], [7.65, 4.28, 46.92], [7.65, 6.27, 46.92], [5.73, 4.28, 46.92], [5.73, 6.27, 44.97], [7.65, 4.28, 44.97], [7.65, 4.28, 43.01], [7.65, 6.27, 43.01], [5.73, 4.28, 43.01], [5.73, 6.27, 41.06], [7.65, 4.28, 41.06], [7.64, 4.31, 39.17], [7.64, 6.25, 39.02], [5.74, 4.28, 39.11], [5.72, 6.24, 37.19], [7.61, 4.04, 37.16], [7.64, 4.29, 35.35], [7.63, 6.32, 35.59], [5.7, 4.43, 35.2], [1.91, 2.29, 52.55], [3.82, 0.28, 52.76], [3.83, 0.3, 50.86], [3.82, 2.28, 50.83], [1.91, 0.28, 50.81], [1.91, 2.29, 48.81], [3.82, 0.29, 48.85], [3.82, 0.29, 46.92], [3.82, 2.29, 46.92], [1.91, 0.29, 46.92], [1.91, 2.29, 44.97], [3.82, 0.29, 44.97], [3.82, 0.29, 43.01], [3.82, 2.29, 43.01], [1.91, 0.29, 43.01], [1.91, 2.29, 41.06], [3.82, 0.29, 41.06], [3.82, 0.2, 39.17], [3.82, 2.31, 39.02], [1.92, 0.3, 39.09], [1.87, 2.27, 37.14], [3.86, 0.06, 37.15], [3.81, 0.3, 35.34], [3.84, 2.34, 35.6], [1.89, 0.46, 35.28], [5.74, 2.29, 52.55], [7.64, 0.28, 52.76], [7.65, 0.3, 50.86], [7.65, 2.28, 50.83], [5.74, 0.28, 50.81], [5.74, 2.29, 48.81], [7.65, 0.29, 48.85], [7.65, 0.29, 46.92], [7.65, 2.29, 46.92], [5.73, 0.29, 46.92], [5.73, 2.29, 44.97], [7.65, 0.29, 44.97], [7.65, 0.29, 43.01], [7.65, 2.29, 43.01], [5.73, 0.29, 43.01], [5.73, 2.29, 41.06], [7.65, 0.29, 41.06], [0.0, 0.36, 39.12], [0.0, 2.28, 39.22], [5.73, 0.31, 39.11], [5.74, 2.24, 37.19], [7.63, 0.52, 37.16], [7.61, 0.14, 35.28], [0.08, 2.54, 34.77], [5.77, 0.44, 35.2]], "relaxed_positions_A": [[4.9, 4.98, 8.27], [6.58, 0.99, 8.26], [4.22, 0.97, 7.72], [7.25, 4.96, 7.72], [3.85, 2.94, 9.14], [7.62, 6.94, 9.14], [3.89, 7.01, 9.2], [7.59, 3.02, 9.2], [1.9, 6.97, 10.6], [1.92, 2.98, 10.61], [5.69, 3.0, 10.76], [5.79, 6.99, 10.76], [1.95, 4.98, 11.94], [1.87, 0.99, 11.94], [5.75, 1.01, 12.11], [5.72, 4.99, 12.11], [3.74, 1.01, 13.5], [0.09, 5.0, 13.5], [3.77, 4.97, 13.54], [0.06, 0.98, 13.54], [3.25, 6.99, 14.83], [0.57, 3.0, 14.83], [3.05, 2.98, 14.86], [0.77, 6.97, 14.86], [4.6, 6.98, 16.87], [6.88, 2.99, 16.87], [4.4, 2.98, 16.9], [7.08, 6.96, 16.9], [3.88, 4.99, 18.19], [7.59, 1.01, 18.19], [3.91, 0.97, 18.23], [7.57, 4.96, 18.23], [1.91, 0.99, 19.65], [1.92, 4.98, 19.65], [5.7, 4.98, 19.78], [5.77, 0.99, 19.78], [1.95, 6.98, 20.99], [1.88, 2.99, 20.99], [5.74, 2.99, 21.12], [5.73, 6.98, 21.12], [3.74, 3.01, 22.54], [0.09, 7.0, 22.54], [3.77, 6.97, 22.59], [0.06, 2.98, 22.59], [3.25, 1.01, 23.88], [0.57, 5.0, 23.88], [3.05, 4.98, 23.91], [0.77, 0.99, 23.91], [4.6, 1.0, 25.91], [6.88, 4.99, 25.91], [4.4, 4.97, 25.94], [7.08, 0.98, 25.94], [3.88, 6.99, 27.23], [7.59, 3.0, 27.23], [3.91, 2.97, 27.27], [7.57, 6.96, 27.27], [1.92, 2.98, 28.71], [1.91, 6.97, 28.71], [5.71, 6.99, 28.82], [5.77, 3.0, 28.82], [2.15, 0.99, 30.05], [1.67, 4.98, 30.05], [5.75, 5.0, 30.15], [5.73, 1.01, 30.15], [3.66, 5.0, 31.42], [0.16, 1.01, 31.42], [3.89, 0.97, 31.79], [7.59, 4.96, 31.79], [3.26, 3.12, 32.83], [0.57, 7.1, 32.83], [3.01, 6.77, 32.96], [0.81, 2.78, 32.97], [1.91, 6.29, 52.56], [3.82, 4.28, 52.77], [3.83, 4.29, 50.87], [3.82, 6.27, 50.83], [1.91, 4.28, 50.82], [1.91, 6.28, 48.82], [3.82, 4.28, 48.86], [3.82, 4.28, 46.93], [3.82, 6.28, 46.93], [1.91, 4.28, 46.93], [1.91, 6.28, 44.97], [3.82, 4.28, 44.97], [3.82, 4.28, 43.02], [3.82, 6.28, 43.02], [1.91, 4.28, 43.02], [1.91, 6.28, 41.07], [3.82, 4.28, 41.07], [3.82, 4.22, 39.1], [3.83, 6.3, 39.23], [1.9, 4.3, 39.11], [1.94, 6.26, 37.13], [3.82, 4.52, 37.18], [3.87, 4.13, 35.25], [3.75, 6.49, 34.82], [1.91, 4.44, 35.3], [5.74, 6.29, 52.56], [7.64, 4.28, 52.77], [7.65, 4.29, 50.87], [7.65, 6.27, 50.83], [5.74, 4.28, 50.82], [5.74, 6.28, 48.82], [7.65, 4.28, 48.86], [7.65, 4.28, 46.93], [7.65, 6.28, 46.93], [5.73, 4.28, 46.93], [5.73, 6.28, 44.97], [7.65, 4.28, 44.97], [7.65, 4.28, 43.02], [7.65, 6.28, 43.02], [5.73, 4.28, 43.02], [5.73, 6.28, 41.07], [7.65, 4.28, 41.07], [7.65, 4.31, 39.15], [7.64, 6.26, 39.03], [5.74, 4.29, 39.13], [5.71, 6.24, 37.16], [7.61, 4.06, 37.16], [7.67, 4.28, 35.34], [7.62, 6.32, 35.59], [5.7, 4.4, 35.24], [1.91, 2.3, 52.56], [3.82, 0.29, 52.77], [3.83, 0.3, 50.87], [3.82, 2.28, 50.83], [1.91, 0.29, 50.82], [1.91, 2.29, 48.82], [3.82, 0.29, 48.86], [3.82, 0.29, 46.93], [3.82, 2.29, 46.93], [1.91, 0.29, 46.93], [1.91, 2.29, 44.97], [3.82, 0.29, 44.97], [3.82, 0.29, 43.02], [3.82, 2.29, 43.02], [1.91, 0.29, 43.02], [1.91, 2.29, 41.07], [3.82, 0.29, 41.07], [3.82, 0.19, 39.15], [3.82, 2.32, 39.02], [1.92, 0.3, 39.11], [1.87, 2.27, 37.13], [3.86, 0.08, 37.15], [3.79, 0.29, 35.33], [3.85, 2.34, 35.6], [1.91, 0.45, 35.29], [5.74, 2.3, 52.56], [7.64, 0.29, 52.77], [7.65, 0.3, 50.87], [7.65, 2.28, 50.83], [5.74, 0.29, 50.82], [5.74, 2.29, 48.82], [7.65, 0.29, 48.86], [7.65, 0.29, 46.93], [7.65, 2.29, 46.93], [5.73, 0.29, 46.93], [5.73, 2.29, 44.97], [7.65, 0.29, 44.97], [7.65, 0.29, 43.02], [7.65, 2.29, 43.02], [5.73, 0.29, 43.02], [5.73, 2.29, 41.07], [7.65, 0.29, 41.07], [-0.0, 0.36, 39.1], [0.0, 2.29, 39.22], [5.73, 0.31, 39.12], [5.76, 2.25, 37.15], [7.65, 0.51, 37.17], [7.6, 0.13, 35.24], [0.07, 2.51, 34.82], [5.77, 0.41, 35.23]], "largest_force_eV_per_A": 0.035}, "notes_on_the_results": {"warnings": ["In r²SCAN's narrower gaps the two crystals' bands overlap, so charge that passes between them may make the offsets too small."]}, "run_times": ["structure search with the learned potential PET-MAD and D3 (172 atoms): 403 s on 16 vCPUs (Intel Xeon).", "r²SCAN+rVV10 potentials and edges of a bulk crystal in our DFT code, 2 runs (5 to 24 atoms): 4 to 14 s each on 16 vCPUs (AMD EPYC).", "HSE06 band edges of a bulk crystal in our DFT code (24 atoms): 10 s on 60 vCPUs (AMD EPYC).", "HSE06 band edges of a bulk crystal in our DFT code (5 atoms): 5 s on 16 vCPUs (Intel Xeon).", "r²SCAN+rVV10 relaxation of a slab in our DFT code, 5 runs (72 to 172 atoms): 57 to 781 s each on 16 vCPUs (AMD EPYC).", "r²SCAN+rVV10 single point of a slab in our DFT code, 5 runs (72 to 172 atoms): 92 to 779 s each on 16 vCPUs (AMD EPYC, Intel Xeon)."]}